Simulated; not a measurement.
{"reaction": "NbBr5 + SiH(CH3)3 → NbHBr4 + SiBr(CH3)3", "what": "Exchange of ligands in the gas: Br on Nb changes places with H on the Si of SiH(CH3)3.", "about": "One reaction of two uncharged molecules in the gas. The first is a precursor for atomic layer or chemical vapour deposition, a fragment of one or the product of its earlier exchanges, and the other a co-reactant, etchant, by-product or radical that it may meet. Such reactions run where doses overlap, and are only analogues of those on a surface. The reaction was listed by rule, so the same pair may react faster in another way, and its molecules may never have been made. Each is taken as a monomer, though some, such as BH3 and many of Al's, dimerise. Formulas show which atoms are joined, and no multiple bonds.", "method": {"program": "PySCF 2.15.1, in Gaussian basis sets with density fitting. Elements beyond Kr have scalar-relativistic core potentials, and lighter ones no relativity.", "search": "The learned potential OrbMol-v2 searched each molecule's shapes, conformers and spins. It sought the path from random guesses with the bonds half made, and by drawing the free molecules together, and followed each saddle down on both sides. Isomers of one complex are taken to interconvert freely.", "structures": "The lowest few forms of each molecule and the lowest path's saddles were relaxed in ωB97X-D3(BJ), in def2-TZVP with def2-SVP on C and H. So were that path's intermediates, and the reactants' complex and the deepest one where the potential binds them by over 34 kJ/mol, in one whole spin. That functional also gave the harmonic vibrations (by finite differences), the dipoles, the Mayer bond orders and the Hirshfeld charges, whose free atoms are spherical, spin-restricted Hartree–Fock ones.", "energies": "Single points on those structures in def2-TZVPD, with no counterpoise correction. ωB97M-V is the main method, and each molecule has the spin that is lowest in it. Open shells are unrestricted, and so is a singlet saddle, pair's complex or molecule with a partly filled d shell, where ωB97X-D3(BJ) finds that lower. Those states were tested for stability only in that functional, from which the others start. The d⁰ molecules of Cr, Ru and Os were tested too, unless a doubt says otherwise, but are taken as open shells only where all four functionals prefer that by 8 kJ/mol or more, since exact exchange favours it. Other singlet molecules are restricted and untested. r²SCAN has no exact exchange, and usually puts barriers too low. Spin–orbit coupling is left out, but for the levels of free O, OH and halogen atoms, which are from separate first-order PBE0 runs in our DFT code.", "CCSD(T)": "On restricted Hartree–Fock orbitals with a frozen core, in def2-TZVPP, plus MP2's change on going to def2-QZVPP. It isn't extrapolated to a complete basis. Transition metals' outer s and p shells, and the d shells of Ga to Br and In to I, are correlated in these valence bases with no counterpoise correction, which overbinds their saddles and complexes (by up to 26 kJ/mol, or 39%, in a few tests in MP2).", "thermal_terms": "Ideal gases at 1 bar, of rigid rotors with unscaled harmonic vibrations, each in one conformer. The entropy of modes under about 100 cm⁻¹ is damped by Grimme's formula. All the methods share these terms.", "rates": "Transition-state theory from the free reactants over each saddle, with Eckart's tunnelling. That is in series with their meeting, as hard spheres 5 Å across, and with the products' parting, by detailed balance with such a meeting (or for a single product, with its falling apart at kT/h). They're forward rates, in the limit of high pressure, with any complex in a steady state. An error of 10 kJ/mol changes one eightfold at 300 °C. The shared entropies' error can be tenfold too, and isn't in the spread."}, "known_errors": ["Against measurements on small molecules, ωB97M-V missed three of our five marks. Its reaction enthalpies are off by 7 kJ/mol on average (8%) in 27 cases with no transition metal, which passed, and by 20 (24%) in 14 with one, which missed. Its 16 rates of abstraction are off threefold on average, which passed. Its 12 other rates are off twentyfold, and their changes between like cases by 106%, which missed. The worst are its only two of transition metals: Ti(NMe2)4 with NH3 is ten million times too slow, for no known reason, and Fe(CO)4 with H2, which changes spin, 20,000 times too fast. Its 20 activation energies are off by 7 kJ/mol (42%), which missed. In that order CCSD(T), which lacks that Ti case, is off by 6%, 16%, elevenfold, eightfold and 21%. Four more cases have no calculated rate. Nearly all the rates are of silanes and germanes, and none is of Mo, W, Ru, Rh or Ir, nor of an exchange between centres, a silylation, an addition to an oxo or a transfer of O.", "In 47 random cases with a rate, most of them small, a separate search from other random starts gave one over ten times higher in 1 (2%), by 300,000 times, and over ten times lower in 2.", "DFT refines only the potential's lowest saddle for a stage, unless that fails. "], "molecules": {"NbBr5": {"spin": "singlet", "reacting_bonds": ["Nb–Br 2.45 Å, order 1.16"], "charges_e": ["Nb +0.61"], "dipole_D": 0.01, "symmetry_number": 6}, "SiH(CH3)3": {"spin": "singlet", "reacting_bonds": ["Si–H 1.49 Å, order 0.94"], "charges_e": ["Si +0.36"], "dipole_D": 0.64, "symmetry_number": 3}, "NbHBr4": {"spin": "singlet", "reacting_bonds": ["Nb–H 1.69 Å, order 0.94"], "charges_e": ["Nb +0.59"], "dipole_D": 0.37, "symmetry_number": 2}, "SiBr(CH3)3": {"spin": "singlet", "reacting_bonds": ["Si–Br 2.24 Å, order 1.06"], "charges_e": ["Si +0.37"], "dipole_D": 2.55, "symmetry_number": 3}}, "reaction_enthalpy_at_298_K_kJ_mol": {"ωB97M-V": -26.4, "PW6B95-D3(BJ)": -7.3, "PBE0-D3(BJ)": -14.1, "r²SCAN-D4": -6.1, "CCSD(T)": -13.2, "range": "20.3 kJ/mol, 151% of their mean size", "signs": "agree"}, "of_which_zero_point_kJ_mol": 0.8, "reaction_entropy_at_298_K_J_mol_K": 11.8, "ωB97M-V_reaction_free_energy_at_1_bar_kJ_mol": {"100 °C": -31.0, "200 °C": -32.4, "300 °C": -33.8, "400 °C": -35.3}, "paths": [{"whole_spin": "singlet", "tries": 128, "path": "The lowest found. A lower one may exist.", "stages": [{"saddle_between": "the reactants' complex and the products' complex, by descents on the potential, whose saddle is like this one", "imaginary_mode_cm-1": "146i", "enthalpy_over_the_free_reactants_at_298_K_kJ_mol": {"ωB97M-V": 31.0, "PW6B95-D3(BJ)": 30.9, "PBE0-D3(BJ)": 28.1, "r²SCAN-D4": 43.1, "range": "15.0 kJ/mol, 45% of their mean size", "signs": "agree"}, "of_which_zero_point_kJ_mol": 3.8, "entropy_at_298_K_J_mol_K": -176.9, "parting": ["Nb–Br 2.69 Å, order 0.67", "Si–H 1.80 Å, order 0.25"], "forming": ["Nb–H 1.75 Å, order 0.63", "Si–Br 2.55 Å, order 0.56"], "other_bonds_between_the_two": ["Nb–Si 3.37 Å, order 0.17"], "charge_on_the_first_reactants_atoms_e": -0.08, "structure_Å": "Nb 0.00 0.00 0.00; Br 0.46 2.17 0.95; Br -0.44 -2.47 -0.98; Br -2.41 0.30 0.28; Br 2.17 -0.84 0.79; Br 0.33 0.43 -2.36; C -2.38 -3.38 1.42; H -2.70 -3.82 2.38; H -2.59 -4.09 0.61; H -2.98 -2.47 1.25; Si -0.58 -2.95 1.52; H -0.47 -1.18 1.20; C -0.24 -2.24 3.23; H -0.96 -1.44 3.48; H -0.35 -3.05 3.96; H 0.77 -1.83 3.31; C 0.64 -4.34 1.31; H 0.71 -4.91 2.25; H 1.63 -3.94 1.07; H 0.34 -5.02 0.50"}], "lowest_complexes_found": [{"what": "the reactants' complex", "enthalpy_over_the_free_reactants_at_298_K_kJ_mol": {"ωB97M-V": -47.0, "PW6B95-D3(BJ)": -51.6, "PBE0-D3(BJ)": -51.3, "r²SCAN-D4": -42.6, "range": "9.0 kJ/mol, 19% of their mean size", "signs": "agree"}, "entropy_at_298_K_J_mol_K": -156.7, "parting": ["Nb–Br 2.47 Å, order 1.14", "Si–H 1.51 Å, order 0.59"], "forming": ["Nb–H 1.97 Å, order 0.25", "Si–Br 3.71 Å, order 0.00"], "other_bonds_between_the_two": ["Nb–Si 3.46 Å, order 0.14"], "charge_on_the_first_reactants_atoms_e": -0.1}]}], "rates": {"°C": [100, 200, 300, 400], "log10_rate_constant_cm3_per_molecule_and_s": {"ωB97M-V": [-20.1, -19.1, -18.4, -17.9], "PW6B95-D3(BJ)": [-20.1, -19.1, -18.4, -17.9], "PBE0-D3(BJ)": [-19.7, -18.7, -18.1, -17.7], "r²SCAN-D4": [-21.8, -20.4, -19.5, -18.8], "range": [2.1, 1.7, 1.4, 1.1]}, "ωB97M-V_log10_chance_per_collision": [-10.5, -9.6, -8.9, -8.4], "ωB97M-V_limited_at_300_°C_by": "a saddle", "ωB97M-V_tunnelling_factor_at_the_highest_saddle": [1.0, 1.0, 1.0, 1.0]}, "run_times": ["search over shapes, conformers and spins, with the learned potential OrbMol-v2, 4 runs (6 to 14 atoms): 17 to 24 s each on 4 vCPUs (AMD EPYC, Intel Xeon).", "ωB97X-D3(BJ) relaxations and vibrations, and single points in four functionals, in PySCF, 3 runs (6 to 14 atoms): 256 to 955 s each on 8 vCPUs (AMD EPYC, Intel Xeon).", "ωB97X-D3(BJ) relaxations and vibrations, and single points in four functionals, in PySCF (14 atoms): 213 s on 4 vCPUs (AMD EPYC).", "search for a reaction's path, with the learned potential OrbMol-v2, 2 runs (20 atoms): 596 to 671 s each on 16 vCPUs (AMD EPYC).", "ωB97X-D3(BJ) saddle search and vibrations, and single points in four functionals, in PySCF (20 atoms): 10,528 s on 16 vCPUs (AMD EPYC).", "ωB97X-D3(BJ) relaxation of a complex, its vibrations, and single points in four functionals, in PySCF (20 atoms): 7,492 s on 16 vCPUs (AMD EPYC).", "CCSD(T) in a triple-zeta basis, and MP2 in that and a quadruple-zeta one, in PySCF (6 atoms): 1,318 s on 32 vCPUs (AMD EPYC).", "CCSD(T) in a triple-zeta basis, and MP2 in that and a quadruple-zeta one, in PySCF (14 atoms): 525 s on 8 vCPUs (Intel Xeon).", "CCSD(T) in a triple-zeta basis, and MP2 in that and a quadruple-zeta one, in PySCF, 2 runs (6 to 14 atoms): 935 to 1,187 s each on 16 vCPUs (AMD EPYC)."]}